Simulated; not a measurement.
{"material": "P-6c2 BaTiSi₃O₉(11-20) on Ibam SiS₂(100)", "family": "junctions of semiconductors and insulators", "design": {"substrate": "SiS2", "film": "BaTiSi3O9", "fit": 1}, "method": "One abrupt interface between two stoichiometric slabs in vacuum, at 0 K, with the film strained to the substrate. Indices are on the axes of each space group's standard setting. Each crystal was relaxed beforehand in r²SCAN+rVV10 in VASP. The learned potential PET-MAD ranked its faces and endings, and with D3 chose the arrangement, and but for magnetic metals and some other magnets set the film's thinning and inner displacements and each slab's far face, which DFT holds as they are. r²SCAN+rVV10 in our DFT code (PAW, 480 eV, dipole correction) relaxed up to 6 Å on each side of the interface, and the same atoms of each slab alone, for up to three pairs of endings. The values are those of the pair with the highest work of separation less the cost of its two cuts, which is the potential's less what the bare slabs gain in DFT. Band edges are those of the unstrained bulk crystals in HSE06, plus any spin–orbit shift from r²SCAN in VASP, lined up by the atoms' potentials in each slab's middle, and followed to the interface along any field there.", "check_against_measurements": {"summary": "The valence offsets were compared with published measurements on 103 pairs, whatever face was measured, and the conduction offsets on 40, many of them derived from measured gaps. They were 0.91 and 0.93 eV off (root mean square). Half of the valence offsets were within 0.38 eV, but 19 missed by over 1 eV, and the worst by 3.9 eV. Sorted afterwards, those with a face that is said to be made neutral by a partly filled plane, or with a warning of a field, did no better than predicting no change, and those with a gap of over 6 eV were about 1.2 eV off. The work and the dipole are unchecked. About a fifth of the library was added after this comparison: most of its magnets, ordered alloys and semimetals, every crystal of over 24 atoms, and those with Pr, Nd or a noble gas.", "properties": {"valence offset": {"bar": "missed, with a mean error in a change of 0.92 eV, against a bar of 0.35 and 1.76 for predicting no change", "least_change_taken_as_resolved": "0.95 eV"}, "conduction offset": {"bar": "missed, with a mean error in a change of 0.70 eV, against a bar of 0.35 and 1.42 for predicting no change", "least_change_taken_as_resolved": "0.95 eV"}}}, "known_limit": "Our DFT code often warns that a k-mesh, which is shifted off Γ, lacks the crystal's symmetry. For 107 bulk crystals with that warning, the HSE06 gaps were within 0.1 eV of VASP's. Its effect on the slabs is untested.", "warnings": ["Only those faces of BaTiSi₃O₉ that have small cells were tried, so it may have one of lower energy.", "Nothing tests how far the two crystals would react in time, or whether this interface could be grown. Other faces, endings or oxygen contents can give very different values."], "caution": "Some of these results are doubtful; see the notes after them.", "substrate": {"formula": "SiS2", "space_group": "Ibam", "lattice_lengths_A": [5.58, 9.494, 5.525], "face": "(100)", "cells_in_the_ending": 1, "outer_planes_before_relaxing": "S₂, Si₂ at 1.2 Å, S₂ at 2.3 Å, S₂ at 2.8 Å", "on_the_relaxed_bare_face": "each element's outermost atom lies at a depth of 0.0 Å for S and 1.2 Å for Si", "hse06_gap_eV": 3.88, "r2scan_rvv10_gap_without_spin_orbit_coupling_eV": 3.13, "spin_orbit_coupling_included": false, "bare_ionisation_energy_eV": 6.87, "bare_electron_affinity_eV": 3.0}, "film": {"formula": "BaTiSi3O9", "space_group": "P-6c2", "lattice_lengths_A": [6.63, 6.63, 9.784], "face": "(11-20)", "cells_in_the_ending": 1, "outer_planes_before_relaxing": "O, SiO₃ at 0.6 Å, Si at 1.1 Å, O₄ at 1.5 Å (the cut goes through a plane of SiO₅, and leaves it partly filled, with O)", "on_the_relaxed_bare_face": "each element's outermost atom lies at a depth of 0.0 Å for O, 1.5 Å for Si, 3.2 Å for Ba and 3.3 Å for Ti", "note": "The lattice lengths are the unstrained crystal's, and the bare levels the strained film's.", "hse06_gap_eV": 5.07, "r2scan_rvv10_gap_without_spin_orbit_coupling_eV": 3.72, "spin_orbit_coupling_included": true, "bare_ionisation_energy_eV": 10.52, "bare_electron_affinity_eV": 5.45}, "fit": "1 cell of BaTiSi₃O₉(11-20) on 2 of SiS₂(100), with [0001] along [010], in 104.9 Å² and 252 atoms; the film is strained by −3.0% and −3.8% in the plane and +2.9% along its normal", "values": {"valence_offset_eV": -2.49, "conduction_offset_eV": -1.3, "work_of_separation_J_per_m2": 0.34, "shortest_distance_across_A": 2.94, "interface_dipole_eV": 1.15, "alignment": "staggered (type II), with the lower conduction edge in BaTiSi₃O₉ and the higher valence edge in SiS₂"}, "standard_errors": {}, "definitions": {"valence_offset_eV": "The film's valence edge less the substrate's.", "conduction_offset_eV": "The film's conduction edge less the substrate's.", "work_of_separation_J_per_m2": "The energy to part the interface into two relaxed slabs, with the film still strained.", "shortest_distance_across_A": "The shortest distance between an atom of the substrate and one of the film.", "interface_dipole_eV": "How far joining raises the film's levels against the substrate's, from where a common vacuum level puts them."}, "search": ["the learned potential PET-MAD, with D3's dispersion, relaxed 32 placings, and has a work of separation of 0.34 J/m² for this one", "SiS₂ ends, before relaxing and in one cell of its face, in S₂, Si₂ at 1.2 Å, S₂ at 2.3 Å, S₂ at 2.8 Å", "BaTiSi₃O₉ ends, before relaxing and in one cell of its face, in O, SiO₃ at 0.6 Å, Si at 1.1 Å, O₄ at 1.5 Å (the cut goes through a plane of SiO₅, and leaves it partly filled, with O)"], "other_endings": [], "bonding": "shortest distance across 2.94 Å (O–S, the film's atom first); contacts within 1.17 times their covalent radii and 0.7 Å of both atoms' shortest: Ba–S 2.9 per nm² at 3.34–3.54 Å", "structure": {"cell_A": [[0.0, 9.494, 0.0], [-11.049, 0.0, 0.0], [0.0, 0.0, 56.0]], "symbols": "S S Si Si S S S S Si Si S S S S Si Si S S S S Si Si S S S S Si Si S S S S Si Si S S S S Si Si S S S S Si Si S S S S Si Si S S S S Si Si S S S S Si Si S S S S Si Si S S S S Si Si S S S S Si Si S S O O O Si O Si O O O O Si O Ba Ba Ti Ti O Si O O O O O Si O O O Si Si O O O Si O O O O O Si O Ba Ba Ti Ti O Si O O O O O Si O O O Si Si O O O Si O O O O O Si O Ba Ba Ti Ti O Si O O O O O Si O O O Si Si O O O Si O O O O O Si O Ba Ba Ti Ti O Si O O O O O Si O O O Si Si O O O Si O O O O O Si O Ba Ba Ti Ti O Si O O O O O Si O O O Si Si O O O Si O O O O O Si O Ba Ba Ti Ti O Si O O O O Si O Si O O O", "substrate_atoms": 84, "positions_from_the_learned_potential_A": [[-2.75, 8.35, 6.99], [-5.51, 1.13, 7.0], [-4.13, 9.48, 8.16], [-1.36, 9.48, 8.16], [-2.74, 1.13, 9.31], [-5.51, 8.33, 9.3], [-5.52, 3.62, 9.85], [-2.75, 5.87, 9.86], [-1.37, 4.74, 11.03], [-4.13, 4.74, 11.03], [-5.52, 5.87, 12.2], [-2.75, 3.61, 12.19], [-2.76, 8.37, 12.66], [-5.52, 1.13, 12.66], [-4.14, 0.0, 13.82], [-1.38, 0.0, 13.82], [-2.76, 1.13, 14.99], [-5.52, 8.37, 14.99], [-5.52, 3.62, 15.45], [-2.76, 5.88, 15.45], [-1.38, 4.75, 16.61], [-4.14, 4.75, 16.61], [-5.52, 5.88, 17.78], [-2.76, 3.62, 17.78], [-2.76, 8.37, 18.24], [-5.52, 1.13, 18.24], [-4.14, 0.0, 19.4], [-1.38, 0.0, 19.4], [-2.76, 1.13, 20.57], [-5.52, 8.37, 20.57], [-5.48, 3.61, 21.26], [-2.69, 5.83, 21.07], [-1.32, 4.81, 22.35], [-4.07, 4.8, 22.33], [-5.43, 6.04, 23.4], [-2.69, 3.77, 23.58], [-2.71, 7.72, 24.88], [-5.3, 0.44, 23.76], [-4.16, 9.21, 25.42], [-1.42, 9.35, 25.35], [-2.85, 1.19, 26.15], [-10.85, 8.9, 26.7], [-8.27, 8.35, 6.99], [-11.03, 1.13, 7.0], [-9.65, 9.48, 8.16], [-6.89, 9.48, 8.16], [-8.27, 1.13, 9.31], [-11.03, 8.33, 9.3], [-11.04, 3.62, 9.85], [-8.28, 5.87, 9.86], [-6.9, 4.74, 11.03], [-9.66, 4.74, 11.03], [-11.04, 5.87, 12.2], [-8.28, 3.61, 12.19], [-8.29, 8.37, 12.66], [-11.05, 1.13, 12.66], [-9.67, 0.0, 13.82], [-6.91, 0.0, 13.82], [-8.29, 1.13, 14.99], [-11.05, 8.37, 14.99], [-11.05, 3.62, 15.45], [-8.29, 5.88, 15.45], [-6.91, 4.75, 16.61], [-9.67, 4.75, 16.61], [-11.05, 5.88, 17.78], [-8.29, 3.62, 17.78], [-8.29, 8.37, 18.24], [-11.05, 1.13, 18.24], [-9.67, 0.0, 19.4], [-6.91, 0.0, 19.4], [-8.29, 1.13, 20.57], [-11.05, 8.37, 20.57], [-10.95, 3.61, 21.3], [-8.23, 5.87, 21.05], [-6.85, 4.86, 22.33], [-9.6, 4.88, 22.38], [-11.03, 6.1, 23.38], [-8.21, 3.96, 23.66], [-8.41, 8.05, 24.15], [-0.23, 0.63, 23.74], [-9.68, 0.05, 25.0], [-6.91, 9.32, 24.98], [-8.17, 1.41, 25.6], [-5.79, 8.44, 26.58], [-4.27, 8.22, 49.01], [-10.8, 6.79, 47.07], [-0.44, 9.39, 47.54], [-4.56, 8.4, 47.53], [-8.92, 8.67, 47.4], [-10.51, 8.34, 47.0], [-6.21, 7.84, 46.87], [-7.04, 0.77, 46.59], [-4.42, 0.38, 46.75], [-3.95, 7.2, 46.46], [-7.61, 8.76, 46.5], [-9.27, 3.88, 45.93], [-1.58, 5.98, 45.84], [-1.51, 1.27, 45.92], [-5.45, 6.43, 45.64], [-5.57, 1.45, 45.77], [-10.59, 8.79, 45.35], [-7.71, 4.06, 45.36], [-4.0, 2.43, 44.98], [-4.33, 5.03, 45.16], [-7.16, 5.58, 45.45], [-6.53, 3.06, 45.66], [-8.02, 8.46, 44.91], [-9.95, 3.82, 44.41], [-8.35, 3.84, 43.76], [-5.45, 7.29, 44.02], [-5.76, 0.46, 44.19], [-4.06, 3.8, 44.16], [-9.47, 8.67, 44.18], [-10.78, 5.11, 44.01], [-10.85, 2.53, 44.13], [-3.32, 8.86, 43.96], [-4.88, 8.75, 43.6], [-2.59, 4.01, 43.47], [-1.36, 7.23, 43.37], [-1.12, 0.4, 43.34], [-9.45, 0.47, 43.21], [-9.62, 7.39, 43.2], [-2.02, 8.63, 42.98], [-5.12, 3.87, 42.87], [-7.34, 6.27, 42.4], [-7.31, 1.59, 42.28], [-10.96, 6.29, 42.46], [-10.93, 1.5, 42.45], [-5.12, 8.75, 41.97], [-2.03, 3.9, 41.93], [-9.6, 2.64, 41.65], [-9.55, 5.25, 41.64], [-1.18, 5.19, 41.52], [-1.28, 2.54, 41.55], [-2.54, 8.68, 41.44], [-4.86, 3.91, 41.22], [-3.28, 3.91, 40.87], [-0.05, 7.35, 40.81], [-0.01, 0.5, 40.8], [-9.54, 3.94, 40.72], [-4.02, 8.69, 40.75], [-5.53, 5.25, 40.67], [-5.58, 2.61, 40.66], [-8.81, 8.66, 40.6], [-10.39, 8.66, 40.25], [-8.06, 3.93, 40.03], [-6.8, 7.29, 39.92], [-6.7, 0.44, 39.95], [-4.03, 0.51, 39.84], [-4.08, 7.39, 39.81], [-7.55, 8.64, 39.56], [-10.6, 3.91, 39.45], [-1.73, 6.29, 39.03], [-1.72, 1.54, 39.03], [-5.45, 6.29, 39.03], [-5.45, 1.54, 39.03], [-10.6, 8.66, 38.61], [-7.55, 3.9, 38.49], [-4.08, 2.64, 38.24], [-4.03, 5.25, 38.22], [-6.7, 5.19, 38.11], [-6.8, 2.54, 38.14], [-8.06, 8.68, 38.03], [-10.39, 3.91, 37.8], [-8.81, 3.91, 37.46], [-5.58, 7.35, 37.4], [-5.53, 0.5, 37.39], [-4.02, 3.94, 37.3], [-9.54, 8.69, 37.34], [-0.0, 5.25, 37.25], [-0.06, 2.61, 37.24], [-3.28, 8.66, 37.19], [-4.86, 8.66, 36.84], [-2.54, 3.93, 36.62], [-1.28, 7.29, 36.5], [-1.18, 0.44, 36.53], [-9.56, 0.51, 36.43], [-9.61, 7.39, 36.4], [-2.02, 8.64, 36.15], [-5.08, 3.91, 36.04], [-7.25, 6.29, 35.61], [-7.25, 1.54, 35.62], [-10.97, 6.29, 35.62], [-10.97, 1.54, 35.61], [-5.08, 8.66, 35.19], [-2.02, 3.9, 35.08], [-9.6, 2.64, 34.83], [-9.55, 5.25, 34.81], [-1.18, 5.19, 34.7], [-1.28, 2.54, 34.73], [-2.54, 8.68, 34.61], [-4.86, 3.91, 34.39], [-3.28, 3.91, 34.05], [-0.05, 7.35, 33.98], [-0.01, 0.5, 33.98], [-9.54, 3.94, 33.89], [-4.02, 8.69, 33.93], [-5.53, 5.25, 33.84], [-5.58, 2.61, 33.83], [-8.81, 8.66, 33.77], [-10.39, 8.66, 33.43], [-8.06, 3.93, 33.2], [-6.8, 7.29, 33.09], [-6.7, 0.44, 33.12], [-4.03, 0.51, 33.01], [-4.08, 7.39, 32.99], [-7.55, 8.64, 32.73], [-10.63, 3.98, 32.65], [-1.78, 6.37, 32.3], [-1.8, 1.58, 32.29], [-5.41, 6.26, 32.19], [-5.44, 1.55, 32.2], [-10.62, 8.58, 31.77], [-7.54, 3.89, 31.67], [-4.08, 2.65, 31.43], [-3.99, 5.22, 31.39], [-6.68, 5.18, 31.31], [-6.86, 2.5, 31.3], [-8.08, 8.7, 31.19], [-10.39, 3.98, 31.03], [-8.83, 4.05, 30.65], [-5.33, 7.35, 30.54], [-5.32, 0.44, 30.57], [-4.01, 3.91, 30.42], [-9.55, 8.54, 30.5], [-0.16, 5.24, 30.44], [-11.03, 2.59, 30.52], [-2.86, 8.74, 30.96], [-4.43, 8.64, 30.27], [-2.55, 3.83, 29.68], [-1.05, 7.74, 29.34], [-1.53, 0.8, 29.2], [-9.76, 0.36, 29.58], [-9.52, 7.24, 29.56], [-2.18, 8.84, 29.43], [-5.14, 3.91, 29.25], [-7.12, 6.06, 28.78], [-7.11, 1.45, 28.8], [-0.01, 6.22, 28.86], [-10.92, 1.63, 28.96], [-3.68, 8.63, 28.77], [-2.15, 4.15, 28.12], [-9.6, 2.52, 28.01], [-9.98, 5.12, 27.82], [-1.54, 5.63, 28.0], [-0.85, 3.16, 27.79], [-5.05, 3.74, 27.51], [-3.44, 3.97, 27.2], [-10.38, 3.68, 27.08], [-5.99, 4.91, 27.03], [-5.48, 2.24, 27.21], [-10.35, 3.53, 25.55]], "relaxed_positions_A": [[-2.75, 8.35, 6.99], [-5.51, 1.13, 7.0], [-4.13, 9.48, 8.16], [-1.36, 9.48, 8.16], [-2.74, 1.13, 9.31], [-5.51, 8.33, 9.3], [-5.52, 3.62, 9.85], [-2.75, 5.87, 9.86], [-1.37, 4.74, 11.03], [-4.13, 4.74, 11.03], [-5.52, 5.87, 12.2], [-2.75, 3.61, 12.19], [-2.76, 8.37, 12.66], [-5.52, 1.13, 12.66], [-4.14, 0.0, 13.82], [-1.38, 0.0, 13.82], [-2.76, 1.13, 14.99], [-5.52, 8.37, 14.99], [-5.52, 3.62, 15.45], [-2.76, 5.88, 15.45], [-1.38, 4.75, 16.61], [-4.14, 4.75, 16.61], [-5.52, 5.88, 17.78], [-2.76, 3.62, 17.78], [-2.76, 8.37, 18.24], [-5.52, 1.13, 18.24], [-4.14, 0.0, 19.4], [-1.38, 0.0, 19.4], [-2.76, 1.13, 20.57], [-5.52, 8.37, 20.57], [-5.47, 3.64, 21.2], [-2.68, 5.87, 21.06], [-1.32, 4.82, 22.33], [-4.07, 4.82, 22.29], [-5.44, 6.04, 23.38], [-2.71, 3.76, 23.54], [-2.73, 7.66, 24.91], [-5.32, 0.39, 23.79], [-4.16, 9.17, 25.43], [-1.43, 9.29, 25.35], [-2.84, 1.16, 26.16], [-10.87, 8.84, 26.75], [-8.27, 8.35, 6.99], [-11.03, 1.13, 7.0], [-9.65, 9.48, 8.16], [-6.89, 9.48, 8.16], [-8.27, 1.13, 9.31], [-11.03, 8.33, 9.3], [-11.04, 3.62, 9.85], [-8.28, 5.87, 9.86], [-6.9, 4.74, 11.03], [-9.66, 4.74, 11.03], [-11.04, 5.87, 12.2], [-8.28, 3.61, 12.19], [-8.29, 8.37, 12.66], [-11.05, 1.13, 12.66], [-9.67, 0.0, 13.82], [-6.91, 0.0, 13.82], [-8.29, 1.13, 14.99], [-11.05, 8.37, 14.99], [-11.05, 3.62, 15.45], [-8.29, 5.88, 15.45], [-6.91, 4.75, 16.61], [-9.67, 4.75, 16.61], [-11.05, 5.88, 17.78], [-8.29, 3.62, 17.78], [-8.29, 8.37, 18.24], [-11.05, 1.13, 18.24], [-9.67, 0.0, 19.4], [-6.91, 0.0, 19.4], [-8.29, 1.13, 20.57], [-11.05, 8.37, 20.57], [-10.96, 3.61, 21.28], [-8.25, 5.92, 21.05], [-6.85, 4.88, 22.28], [-9.6, 4.87, 22.35], [-11.02, 6.08, 23.38], [-8.19, 3.91, 23.6], [-8.4, 7.91, 24.29], [-0.21, 0.55, 23.77], [-9.68, -0.05, 25.04], [-6.92, 9.26, 25.02], [-8.2, 1.36, 25.6], [-5.79, 8.43, 26.65], [-4.28, 8.23, 48.99], [-10.81, 6.8, 47.06], [-0.45, 9.41, 47.53], [-4.56, 8.42, 47.51], [-8.93, 8.69, 47.38], [-10.51, 8.35, 46.98], [-6.22, 7.86, 46.85], [-7.04, 0.78, 46.58], [-4.43, 0.39, 46.73], [-3.95, 7.22, 46.44], [-7.62, 8.77, 46.48], [-9.28, 3.9, 45.91], [-1.58, 6.0, 45.82], [-1.52, 1.28, 45.9], [-5.46, 6.45, 45.62], [-5.57, 1.46, 45.75], [-10.6, 8.8, 45.33], [-7.72, 4.07, 45.35], [-4.01, 2.44, 44.96], [-4.34, 5.05, 45.14], [-7.17, 5.59, 45.43], [-6.53, 3.08, 45.64], [-8.03, 8.47, 44.89], [-9.96, 3.84, 44.39], [-8.36, 3.86, 43.75], [-5.46, 7.3, 44.0], [-5.76, 0.48, 44.17], [-4.07, 3.82, 44.14], [-9.48, 8.68, 44.16], [-10.79, 5.13, 43.99], [-10.86, 2.54, 44.11], [-3.32, 8.87, 43.94], [-4.89, 8.76, 43.58], [-2.59, 4.02, 43.45], [-1.36, 7.24, 43.36], [-1.12, 0.42, 43.32], [-9.46, 0.49, 43.19], [-9.63, 7.4, 43.18], [-2.03, 8.64, 42.96], [-5.13, 3.89, 42.85], [-7.34, 6.28, 42.38], [-7.31, 1.6, 42.26], [-10.97, 6.3, 42.44], [-10.94, 1.51, 42.43], [-5.13, 8.76, 41.96], [-2.03, 3.91, 41.91], [-9.61, 2.65, 41.63], [-9.56, 5.27, 41.62], [-1.19, 5.2, 41.51], [-1.28, 2.56, 41.54], [-2.55, 8.69, 41.42], [-4.87, 3.93, 41.2], [-3.29, 3.93, 40.86], [-0.06, 7.37, 40.79], [-0.01, 0.51, 40.79], [-9.55, 3.95, 40.7], [-4.02, 8.7, 40.73], [-5.53, 5.26, 40.65], [-5.59, 2.63, 40.64], [-8.81, 8.68, 40.58], [-10.39, 8.67, 40.24], [-8.07, 3.95, 40.01], [-6.81, 7.3, 39.9], [-6.71, 0.45, 39.93], [-4.04, 0.52, 39.82], [-4.09, 7.41, 39.8], [-7.55, 8.66, 39.54], [-10.61, 3.93, 39.43], [-1.73, 6.31, 39.01], [-1.73, 1.56, 39.01], [-5.46, 6.3, 39.01], [-5.46, 1.56, 39.01], [-10.61, 8.67, 38.59], [-7.55, 3.91, 38.48], [-4.08, 2.65, 38.22], [-4.04, 5.27, 38.2], [-6.71, 5.2, 38.09], [-6.81, 2.56, 38.12], [-8.07, 8.69, 38.01], [-10.39, 3.93, 37.79], [-8.81, 3.93, 37.44], [-5.58, 7.37, 37.38], [-5.54, 0.51, 37.37], [-4.02, 3.95, 37.29], [-9.55, 8.7, 37.32], [-0.01, 5.26, 37.24], [-0.06, 2.63, 37.23], [-3.29, 8.68, 37.17], [-4.87, 8.67, 36.82], [-2.54, 3.95, 36.6], [-1.29, 7.3, 36.49], [-1.18, 0.45, 36.51], [-9.56, 0.52, 36.41], [-9.61, 7.41, 36.38], [-2.03, 8.66, 36.13], [-5.09, 3.93, 36.02], [-7.26, 6.31, 35.6], [-7.26, 1.56, 35.6], [-10.98, 6.3, 35.6], [-10.98, 1.56, 35.6], [-5.09, 8.67, 35.17], [-2.03, 3.91, 35.06], [-9.61, 2.65, 34.81], [-9.56, 5.27, 34.79], [-1.19, 5.2, 34.68], [-1.28, 2.56, 34.71], [-2.55, 8.69, 34.6], [-4.87, 3.93, 34.37], [-3.29, 3.93, 34.03], [-0.06, 7.37, 33.97], [-0.01, 0.51, 33.96], [-9.55, 3.95, 33.87], [-4.02, 8.7, 33.91], [-5.53, 5.26, 33.82], [-5.59, 2.63, 33.81], [-8.81, 8.68, 33.75], [-10.39, 8.67, 33.41], [-8.07, 3.95, 33.19], [-6.81, 7.3, 33.07], [-6.71, 0.45, 33.1], [-4.04, 0.52, 32.99], [-4.09, 7.41, 32.97], [-7.55, 8.66, 32.71], [-10.63, 3.99, 32.63], [-1.77, 6.41, 32.23], [-1.8, 1.59, 32.25], [-5.42, 6.28, 32.16], [-5.44, 1.56, 32.17], [-10.62, 8.59, 31.76], [-7.55, 3.91, 31.65], [-4.08, 2.67, 31.42], [-3.99, 5.23, 31.38], [-6.69, 5.2, 31.28], [-6.86, 2.51, 31.29], [-8.09, 8.72, 31.17], [-10.41, 3.98, 31.0], [-8.84, 4.05, 30.64], [-5.35, 7.36, 30.53], [-5.34, 0.45, 30.56], [-4.01, 3.93, 30.41], [-9.56, 8.56, 30.49], [-0.16, 5.24, 30.41], [-11.04, 2.59, 30.51], [-2.89, 8.76, 30.97], [-4.44, 8.65, 30.25], [-2.55, 3.84, 29.68], [-1.07, 7.72, 29.42], [-1.55, 0.8, 29.21], [-9.77, 0.37, 29.56], [-9.52, 7.25, 29.55], [-2.19, 8.84, 29.43], [-5.13, 3.94, 29.25], [-7.14, 6.04, 28.7], [-7.14, 1.43, 28.77], [-0.01, 6.24, 28.82], [-10.94, 1.64, 28.93], [-3.68, 8.61, 28.76], [-2.15, 4.16, 28.12], [-9.6, 2.53, 28.01], [-9.97, 5.11, 27.83], [-1.54, 5.64, 28.0], [-0.85, 3.18, 27.8], [-5.04, 3.7, 27.51], [-3.44, 3.98, 27.2], [-10.38, 3.69, 27.07], [-6.04, 4.82, 27.0], [-5.42, 2.18, 27.27], [-10.36, 3.54, 25.55]], "largest_force_eV_per_A": 0.029}, "notes_on_the_results": {"warnings": ["In the slab of BaTiSi₃O₉, the elements' potentials have shifted from the bulk's by amounts that differ by 0.34 eV, and their mean places its edges.", "Alone, the slab of BaTiSi₃O₉ has states deep in its gap, as a face that isn't fully reconstructed does. Its bare levels, the dipole and the work may therefore be far from a real surface's, and so may the line-up where the crystals hardly bond.", "The joined cell has rearranged, moving an atom of S in SiS₂ by 1.3 Å and an atom of O in BaTiSi₃O₉ by 2.5 Å, and another search could end elsewhere.", "Alone, the slab of BaTiSi₃O₉ has rearranged, moving an atom of O by 2.4 Å, much as in the joined cell. Its bare levels are that slab's, and the work is measured against it."]}, "run_times": ["structure search with the learned potential PET-MAD and D3 (252 atoms): 1,300 s on 16 vCPUs (AMD EPYC).", "r²SCAN+rVV10 potentials and edges of a bulk crystal in our DFT code, 2 runs (6 to 28 atoms): 4 to 8 s each on 16 vCPUs (AMD EPYC).", "HSE06 band edges of a bulk crystal in our DFT code (6 atoms): 7 s on 16 vCPUs (AMD EPYC).", "HSE06 band edges of a bulk crystal in our DFT code (28 atoms): 24 s on 60 vCPUs (Intel Xeon).", "r²SCAN+rVV10 relaxation of a slab in our DFT code, 3 runs (84 to 252 atoms): 44 to 662 s each on 16 vCPUs (AMD EPYC).", "r²SCAN+rVV10 single point of a slab in our DFT code, 3 runs (84 to 252 atoms): 24 to 178 s each on 16 vCPUs (AMD EPYC, Intel Xeon)."]}